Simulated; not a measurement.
{"material": "Fm-3m Ir₂P(100) on Fm-3m TbN(100)", "family": "metals on semiconductors and insulators", "design": {"substrate": "TbN", "film": "Ir2P", "fit": 1}, "method": "One abrupt interface between two stoichiometric slabs in vacuum, at 0 K, with the film strained to the substrate. Indices are on the axes of each space group's standard setting. Each crystal was relaxed beforehand in r²SCAN+rVV10 in VASP. The learned potential PET-MAD ranked its faces and endings, and with D3 chose the arrangement, and but for magnetic metals and some other magnets set the film's thinning and inner displacements and each slab's far face, which DFT holds as they are. r²SCAN+rVV10 in our DFT code (PAW, 480 eV, dipole correction) relaxed up to 6 Å on each side of the interface, and the same atoms of each slab alone, for up to three pairs of endings. The values are those of the pair with the highest work of separation less the cost of its two cuts, which is the potential's less what the bare slabs gain in DFT. Band edges are those of the unstrained bulk crystals in HSE06, plus any spin–orbit shift from r²SCAN in VASP, lined up by the atoms' potentials in each slab's middle, and followed to the interface along any field there.", "check_against_measurements": {"summary": "The barriers were compared with published measurements on 249 pairs, whatever face was measured and with a pair's two barriers related by its measured gap, and were 0.45 eV off for electrons and 0.53 for holes (root mean square), with the largest misses on wide gaps. Their differences between two substrates under one metal beat predicting none, though for electrons only narrowly without the gaps of over 5 eV, but those between two metals on one substrate didn't: they were 0.44 eV off against 0.38, though 70% of those measured at 0.2 eV or more had the right sign. The works were compared with those of 62 pairs, mostly from liquid drops on ceramics or glass and then raised by 28% (the median by which the solid metals' calculated surface energies exceed their liquids' measured surface tensions), and were 0.76 J/m² too high on average, most of all on nitrides, SiC and diamond, and their differences were worse than predicting none (1.04 against 0.54 J/m²). The dipole is unchecked. Where two metals' barriers were calculated to differ by 0.65 eV or more, the measured difference was typically a third of that, so a ranking of metals is the calculation's, and may not hold in real contacts. The 25 electron barriers that were calculated at 0.6 eV or less, with 1.5 eV or more for holes, were 0.5 eV too low on average. About a fifth of the library was added after this comparison: most of its magnets, ordered alloys and semimetals, every crystal of over 24 atoms, and those with Pr, Nd or a noble gas. Eleven electron barriers with those metals, seven of them Cr's, were then 0.77 eV off, or 0.43 without Cr on BN, which was 2.2 eV too low. Three more were stopped unfinished.", "properties": {"electron barrier": {"bar": "missed, with an error in a change of substrate of 0.63 eV, against a bar of 0.40 and 1.31 for predicting no change", "least_change_taken_as_resolved": "0.65 eV"}, "hole barrier": {"bar": "missed, with an error in a change of substrate of 0.80 eV, against a bar of 0.40 and 1.71 for predicting no change", "least_change_taken_as_resolved": "0.8 eV"}}, "failed": {"a barrier's change between two metals on one substrate": "an error of 0.44 eV, against a bar of 0.40 and 0.38 for predicting no change", "work of separation": "an error in a change of 1.04 J/m², against a bar of 0.45 and 0.54 for predicting no change"}}, "known_limit": "Against measurements of liquid metals on crystals with a gap, this method's works of separation did worse than predicting no change. They are those of ideal, clean faces, and can be many times the measured ones, above all on diamond, SiC and nitrides. Where our DFT code holds a lanthanide's 4f shell in the core, it uses pslibrary's PAW files with an added f projector. That projector was set by agreement with VASP, so a repeat in VASP isn't wholly independent.", "warnings": ["The 4f electrons of Tb are held in the core, as for a trivalent atom, by pslibrary's PAW files with an added f projector that was set by agreement with VASP.", "Nothing tests how far the two crystals would react in time, or whether this interface could be grown. Other faces, endings or oxygen contents can give very different values."], "caution": "Some of these results are doubtful; see the notes after them.", "substrate": {"formula": "TbN", "space_group": "Fm-3m", "lattice_lengths_A": [4.916, 4.916, 4.916], "face": "(100)", "cells_in_the_ending": 1, "outer_planes_before_relaxing": "TbN, TbN at 2.5 Å", "on_the_relaxed_bare_face": "each element's outermost atom lies at a depth of 0.0 Å for Tb and 0.1 Å for N", "hse06_gap_eV": 0.73, "r2scan_rvv10_gap_without_spin_orbit_coupling_eV": 0.28, "spin_orbit_coupling_included": true, "bare_ionisation_energy_eV": 3.82, "bare_electron_affinity_eV": 3.09}, "film": {"formula": "Ir2P", "space_group": "Fm-3m", "lattice_lengths_A": [5.531, 5.531, 5.531], "face": "(100)", "cells_in_the_ending": 1, "outer_planes_before_relaxing": "Ir₂, P at 1.4 Å, Ir₂ at 2.8 Å", "on_the_relaxed_bare_face": "each element's outermost atom lies at a depth of 0.0 Å for Ir and 1.3 Å for P", "note": "The lattice lengths are the unstrained crystal's, and the bare levels the strained film's.", "bare_work_function_eV": 5.2}, "fit": "4 cells of Ir₂P(100) on 5 of TbN(100), with [01-1] along [01-3], in 60.4 Å² and 150 atoms; the film is strained by −0.6% and −0.6% in the plane and +0.3% along its normal", "values": {"electron_barrier_eV": 0.02, "hole_barrier_eV": 0.71, "work_of_separation_J_per_m2": 2.57, "shortest_distance_across_A": 2.19, "interface_dipole_eV": 2.09}, "standard_errors": {"electron_barrier_eV": 0.2, "hole_barrier_eV": 0.2, "interface_dipole_eV": 0.2}, "definitions": {"electron_barrier_eV": "The substrate's conduction edge less the Fermi level.", "hole_barrier_eV": "The Fermi level less the substrate's valence edge.", "work_of_separation_J_per_m2": "The energy to part the interface into two relaxed slabs, with the film still strained.", "shortest_distance_across_A": "The shortest distance between an atom of the substrate and one of the film.", "interface_dipole_eV": "How far joining raises the film's levels against the substrate's, from where a common vacuum level puts them.", "standard_errors": "Rough allowances for tied endings, a field in a slab, charge in r²SCAN's bands or a semimetal's gap on the k-mesh. They aren't statistical, and leave out the method's own error."}, "search": ["the learned potential PET-MAD, with D3's dispersion, relaxed 32 placings of 2 pairs of endings, and has a work of separation of 2.44 J/m² for this one", "TbN ends, before relaxing and in one cell of its face, in TbN, TbN at 2.5 Å", "Ir₂P ends, before relaxing and in one cell of its face, in Ir₂, P at 1.4 Å, Ir₂ at 2.8 Å", "the potential has no spin, and was given Y in place of Tb"], "other_endings": ["in the same DFT with Ir₂P ending in P, Ir₂ at 1.4 Å, P at 2.8 Å, which ranks 1.44 J/m² behind: electron barrier 0.04 eV, hole barrier 0.68 eV, dipole +1.70 eV and work of separation 1.34 J/m², with a bare work function of 4.84 eV for Ir₂P and P–N nearest across (its joined cell's furthest atom, of N, moved 0.54 Å; less sure, for charge in r²SCAN's own bands)"], "bonding": "shortest distance across 2.19 Å (Ir–N, the film's atom first); contacts within 1.17 times their covalent radii and 0.7 Å of both atoms' shortest: Ir–N 8.3 per nm² at 2.19–2.46 Å, Ir–Tb 9.9 per nm² at 2.72–2.98 Å, P–Tb 1.7 per nm² at 3.21 Å", "structure": {"cell_A": [[3.476, 6.952, 0.0], [-6.952, 3.476, 0.0], [0.0, 0.0, 48.0]], "symbols": "Tb N Tb N Tb N Tb N Tb N Tb N Tb N Tb N Tb N Tb N Tb N Tb N Tb N Tb N Tb N Tb N Tb N Tb N Tb N Tb N Tb N Tb N Tb N Tb N Tb N Tb N Tb N Tb N Tb N Tb N Tb N Tb N Tb N Tb N Tb N Tb N Tb N Tb N Tb N Tb N Tb N Tb N Tb N Tb N Tb N P Ir Ir P Ir Ir P Ir Ir P Ir Ir P Ir Ir P Ir Ir P Ir Ir P Ir Ir P Ir Ir P Ir Ir P Ir Ir P Ir Ir P Ir Ir P Ir Ir P Ir Ir P Ir Ir P Ir Ir P Ir Ir P Ir Ir P Ir Ir", "substrate_atoms": 90, "positions_from_the_learned_potential_A": [[-3.48, 3.47, 6.89], [-1.74, 5.21, 6.93], [-1.73, 5.21, 9.27], [-3.48, 3.47, 9.25], [-0.0, 6.95, 11.71], [-1.74, 5.21, 11.71], [-1.74, 5.21, 14.17], [-3.48, 6.95, 14.17], [-3.48, 3.48, 16.62], [-1.74, 5.21, 16.62], [-1.74, 5.21, 19.08], [-0.0, 3.48, 19.08], [-3.48, 3.48, 21.54], [-1.74, 5.21, 21.54], [-1.74, 5.2, 23.99], [-3.46, 3.5, 23.97], [-3.52, 3.46, 26.4], [-1.73, 5.18, 26.39], [-3.48, 6.95, 6.89], [-1.74, 8.69, 6.93], [-1.73, 8.69, 9.27], [-3.48, 6.95, 9.25], [-3.48, 3.48, 11.71], [-1.74, 8.69, 11.71], [-1.74, 8.69, 14.17], [0.0, 0.0, 14.17], [-3.48, 6.95, 16.62], [-1.74, 8.69, 16.62], [-1.74, 8.69, 19.08], [-0.0, 6.95, 19.08], [-3.48, 6.95, 21.54], [-1.74, 8.69, 21.54], [-1.74, 8.69, 23.94], [-3.49, 6.93, 23.96], [-3.43, 6.97, 26.39], [-1.74, 8.69, 26.14], [-3.48, 10.43, 6.89], [-5.22, 5.21, 6.93], [-5.21, 5.21, 9.27], [3.47, 6.95, 9.25], [-3.48, 6.95, 11.71], [-5.21, 5.21, 11.71], [-5.21, 5.21, 14.17], [-0.0, 3.48, 14.17], [0.0, 0.0, 16.62], [-5.21, 5.21, 16.62], [-5.21, 5.21, 19.08], [-3.48, 3.48, 19.08], [0.0, 0.0, 21.54], [-5.21, 5.21, 21.54], [-5.21, 5.22, 23.99], [-0.02, 0.02, 23.96], [-3.45, 10.38, 26.4], [-5.22, 5.25, 26.39], [-0.0, 3.47, 6.89], [1.73, 5.21, 6.93], [1.74, 5.21, 9.27], [-0.01, 3.47, 9.25], [3.48, 6.95, 11.71], [1.74, 5.21, 11.71], [1.74, 5.21, 14.17], [0.0, 6.95, 14.17], [-0.0, 3.48, 16.62], [1.74, 5.21, 16.62], [1.74, 5.21, 19.08], [-3.48, 6.95, 19.08], [-0.0, 3.48, 21.54], [1.74, 5.21, 21.54], [1.73, 5.22, 23.99], [-0.0, 3.48, 23.97], [0.01, 3.48, 26.37], [1.7, 5.21, 26.39], [-0.0, 6.95, 6.89], [-1.74, 1.73, 6.93], [-1.73, 1.74, 9.27], [-0.01, 6.95, 9.25], [-0.0, 3.48, 11.71], [-1.74, 1.74, 11.71], [-1.74, 1.74, 14.17], [-3.48, 3.48, 14.17], [-0.0, 6.95, 16.62], [-1.74, 1.74, 16.62], [-1.74, 1.74, 19.08], [3.48, 6.95, 19.08], [-0.0, 6.95, 21.54], [-1.74, 1.74, 21.54], [-1.73, 1.73, 24.0], [0.02, 6.94, 23.97], [-0.02, 6.99, 26.39], [-1.7, 1.74, 26.39], [-3.49, 5.21, 41.11], [-1.75, 4.34, 39.84], [-2.62, 6.95, 39.84], [-4.36, 7.82, 38.46], [-2.62, 6.95, 37.07], [-5.23, 6.08, 37.07], [-3.49, 5.21, 35.7], [-5.23, 6.08, 34.31], [-2.62, 6.95, 34.31], [-4.4, 7.8, 32.92], [-2.6, 6.94, 31.66], [-1.73, 4.36, 31.41], [-3.48, 5.23, 30.11], [-5.42, 5.53, 28.58], [-3.24, 7.29, 29.12], [-1.75, 8.69, 41.11], [-0.02, 7.82, 39.84], [-4.36, 3.47, 39.84], [-6.1, 4.34, 38.46], [-4.36, 3.47, 37.07], [-3.49, 9.56, 37.07], [-1.76, 8.69, 35.7], [-3.49, 9.56, 34.31], [-4.36, 3.47, 34.31], [-6.12, 4.39, 32.92], [-4.38, 3.49, 31.66], [0.0, 7.84, 31.66], [-1.73, 8.69, 30.25], [-3.14, 10.21, 29.13], [-3.67, 3.16, 29.14], [-0.02, 3.47, 41.11], [-5.23, 6.08, 39.84], [0.85, 5.21, 39.84], [-0.88, 6.08, 38.46], [0.85, 5.21, 37.07], [-1.75, 4.34, 37.07], [-0.02, 3.47, 35.7], [-1.76, 4.34, 34.31], [0.85, 5.21, 34.31], [-0.86, 6.04, 32.92], [0.88, 5.2, 31.41], [-5.25, 6.06, 31.42], [0.0, 3.48, 29.81], [-1.51, 4.91, 28.57], [1.43, 4.99, 28.57], [1.72, 6.95, 41.11], [-3.49, 9.55, 39.84], [-0.88, 1.73, 39.84], [-2.62, 2.6, 38.46], [-0.89, 1.73, 37.07], [-0.02, 7.82, 37.07], [1.72, 6.95, 35.7], [-0.02, 7.82, 34.31], [-0.89, 1.74, 34.31], [-2.58, 2.63, 32.92], [-0.9, 1.76, 31.42], [-3.5, 9.54, 31.66], [1.75, 6.95, 30.11], [-0.3, 7.17, 29.13], [-1.42, 1.96, 28.57]], "relaxed_positions_A": [[-3.48, 3.47, 6.89], [-1.74, 5.21, 6.93], [-1.73, 5.21, 9.27], [-3.48, 3.47, 9.25], [0.0, 6.95, 11.71], [-1.74, 5.21, 11.71], [-1.74, 5.21, 14.17], [-3.48, 6.95, 14.17], [-3.48, 3.48, 16.62], [-1.74, 5.21, 16.62], [-1.74, 5.21, 19.08], [0.0, 3.48, 19.08], [-3.48, 3.48, 21.54], [-1.74, 5.21, 21.54], [-1.74, 5.22, 23.99], [-3.47, 3.48, 24.0], [-3.46, 3.52, 26.49], [-1.67, 5.19, 26.41], [-3.48, 6.95, 6.89], [-1.74, 8.69, 6.93], [-1.73, 8.69, 9.27], [-3.48, 6.95, 9.25], [-3.48, 3.48, 11.71], [-1.74, 8.69, 11.71], [-1.74, 8.69, 14.17], [0.0, 0.0, 14.17], [-3.48, 6.95, 16.62], [-1.74, 8.69, 16.62], [-1.74, 8.69, 19.08], [0.0, 6.95, 19.08], [-3.48, 6.95, 21.54], [-1.74, 8.69, 21.54], [-1.74, 8.71, 24.01], [-3.46, 6.95, 23.97], [-3.51, 7.0, 26.41], [-1.81, 8.77, 26.4], [-3.48, 10.43, 6.89], [-5.22, 5.21, 6.93], [-5.21, 5.21, 9.27], [3.47, 6.95, 9.25], [-3.48, 6.95, 11.71], [-5.21, 5.21, 11.71], [-5.21, 5.21, 14.17], [0.0, 3.48, 14.17], [0.0, 0.0, 16.62], [-5.21, 5.21, 16.62], [-5.21, 5.21, 19.08], [-3.48, 3.48, 19.08], [0.0, 0.0, 21.54], [-5.21, 5.21, 21.54], [-5.19, 5.21, 23.98], [-0.01, 0.01, 23.97], [-3.54, 10.48, 26.36], [-5.16, 5.22, 26.35], [-0.0, 3.47, 6.89], [1.73, 5.21, 6.93], [1.74, 5.21, 9.27], [-0.01, 3.47, 9.25], [3.48, 6.95, 11.71], [1.74, 5.21, 11.71], [1.74, 5.21, 14.17], [0.0, 6.95, 14.17], [0.0, 3.48, 16.62], [1.74, 5.21, 16.62], [1.74, 5.21, 19.08], [-3.48, 6.95, 19.08], [0.0, 3.48, 21.54], [1.74, 5.21, 21.54], [1.73, 5.22, 23.98], [-0.0, 3.48, 23.95], [0.05, 3.43, 26.33], [1.73, 5.19, 26.31], [-0.0, 6.95, 6.89], [-1.74, 1.73, 6.93], [-1.73, 1.74, 9.27], [-0.01, 6.95, 9.25], [0.0, 3.48, 11.71], [-1.74, 1.74, 11.71], [-1.74, 1.74, 14.17], [-3.48, 3.48, 14.17], [0.0, 6.95, 16.62], [-1.74, 1.74, 16.62], [-1.74, 1.74, 19.08], [3.48, 6.95, 19.08], [0.0, 6.95, 21.54], [-1.74, 1.74, 21.54], [-1.75, 1.75, 23.99], [-0.02, 6.97, 24.03], [-0.04, 6.94, 26.45], [-1.69, 1.75, 26.35], [-3.36, 4.9, 41.05], [-1.62, 4.03, 39.79], [-2.49, 6.64, 39.79], [-4.23, 7.51, 38.41], [-2.49, 6.64, 37.02], [-5.1, 5.77, 37.02], [-3.36, 4.9, 35.65], [-5.1, 5.77, 34.26], [-2.49, 6.64, 34.26], [-4.27, 7.54, 32.85], [-2.5, 6.64, 31.6], [-1.56, 4.04, 31.41], [-3.4, 4.85, 30.16], [-5.07, 5.38, 28.53], [-2.43, 6.53, 28.96], [-1.62, 8.38, 41.05], [0.12, 7.51, 39.79], [-4.23, 3.16, 39.79], [-5.96, 4.03, 38.41], [-4.23, 3.16, 37.02], [-3.36, 9.25, 37.02], [-1.62, 8.38, 35.65], [-3.36, 9.25, 34.26], [-4.23, 3.17, 34.26], [-6.0, 4.05, 32.86], [-4.18, 3.16, 31.63], [0.22, 7.46, 31.67], [-1.41, 8.25, 30.35], [-2.4, 9.13, 28.49], [-3.35, 2.77, 29.16], [0.12, 3.16, 41.05], [-5.1, 5.77, 39.79], [0.99, 4.9, 39.79], [-0.75, 5.77, 38.41], [0.99, 4.9, 37.02], [-1.62, 4.03, 37.02], [0.12, 3.17, 35.65], [-1.62, 4.03, 34.26], [0.98, 4.9, 34.26], [-0.74, 5.72, 32.9], [1.09, 4.9, 31.26], [-5.07, 5.73, 31.42], [0.31, 3.09, 29.94], [-1.06, 4.5, 28.69], [1.69, 4.75, 28.5], [1.85, 6.64, 41.05], [-3.36, 9.25, 39.79], [-0.75, 1.43, 39.79], [-2.49, 2.3, 38.41], [-0.75, 1.43, 37.02], [0.12, 7.51, 37.02], [1.85, 6.64, 35.65], [0.12, 7.51, 34.26], [-0.75, 1.43, 34.26], [-2.42, 2.3, 32.9], [-0.74, 1.45, 31.38], [-3.27, 9.27, 31.35], [2.7, 6.61, 29.47], [0.32, 6.89, 29.15], [-1.13, 1.73, 28.58]], "largest_force_eV_per_A": 0.043}, "notes_on_the_results": {"warnings": ["The Fermi level has reached r²SCAN's own conduction band, whose carriers hold it back, so the barriers are less sure. The edges are read just behind the relaxed atoms."]}, "run_times": ["structure search with the learned potential PET-MAD and D3 (150 atoms): 373 s on 16 vCPUs (AMD EPYC).", "r²SCAN+rVV10 potentials and edges of a bulk crystal in our DFT code (2 atoms): 4 s on 16 vCPUs (AMD EPYC).", "HSE06 band edges of a bulk crystal in our DFT code (2 atoms): 8 s on 16 vCPUs (AMD EPYC).", "r²SCAN+rVV10 relaxation of a slab in our DFT code, 6 runs (60 to 150 atoms): 51 to 1,019 s each on 16 vCPUs (AMD EPYC, Intel Xeon).", "r²SCAN+rVV10 single point of a slab in our DFT code, 5 runs (60 to 150 atoms): 34 to 419 s each on 16 vCPUs (AMD EPYC)."]}